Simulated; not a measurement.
{"formula": "Fr4ReN3", "space_group": "C2/c", "property": "a calculation that gave no result", "of": {"calculation": "the study of a defect in DD-RSH-CAM", "settings": {"put": "vacancy", "on": "N"}}, "method": {"name": "the study of a defect in DD-RSH-CAM, for the crystal as relaxed in r²SCAN+rVV10", "program": "VASP 6.6.1"}, "notes": ["The remaining notes are on the crystal's structure and ground state.", "Nearly all the compounds of Fr from which the hull is built are copies of like elements' compounds, so a missing competing phase is likelier than usual.", "The gap in r²SCAN+rVV10 is typically 20 to 30% too narrow, by our tests."], "structure": {"cell": {"a": 13.58, "b": 7.297, "c": 11.791, "beta": 123.33}, "sites": [["Fr", "8f", 0.0895, 0.1593, 0.456], ["Fr", "8f", 0.2197, 0.358, 0.1368], ["Re", "4e", 0, 0.6026, 0.25], ["N", "4e", 0, 0.8492, 0.25], ["N", "8f", 0.1375, 0.4801, 0.3281]], "relaxed_in": "r²SCAN+rVV10", "starting_structure": "a guess, made by putting other elements into another crystal's structure, with its cell estimated from like compounds, by learned potentials and a fit to DFT's volumes"}, "ground_state": {"method": "r²SCAN+rVV10", "program": "our DFT code", "energy_above_hull_meV_per_atom": 0, "magnetic_order": "none"}, "notes_on_the_results": {"notes": ["Not enough of the hybrid's runs finished soundly to give an energy.", "The remaining notes are on the crystal's structure and ground state.", "The crystal's relaxation began in space group Cc with 16 atoms in the primitive cell, and ended within 0.03 Å of the higher symmetry of space group C2/c."]}, "run_times": {"this_calculation": ["Our DFT code, r²SCAN DFPT permittivity and Born charges with their ground state (16 atoms, 32 k-points, 192-point k-mesh for the field's response in a reduced basis): 13 min on 16 vCPUs (Intel Xeon).", "Our DFT code, RPA@r²SCAN dielectric matrix at one q-point with its ground state (16 atoms, 3 k-points, 2,036 empty bands, 150 eV screening cutoff): 3.1 min on 16 vCPUs (Intel Xeon).", "Our DFT code, DD-RSH-CAM single point (16 atoms, 18 k-points): 4.3 min on 16 vCPUs (Intel Xeon).", "Our DFT code, DD-RSH-CAM's screened stand-in single point with band energies (16 atoms, 18 k-points, bands at 2 k-points): 6.9 min on 32 vCPUs (Intel Xeon).", "Our DFT code, r²SCAN single point (16 atoms, 24 k-points): 47 s on 4 vCPUs (Intel Xeon).", "Our DFT code, r²SCAN single point (16 atoms, 75 k-points): 38 s on 16 vCPUs (Intel Xeon).", "Our DFT code, r²SCAN single point with band energies (16 atoms, 24 k-points, bands at 64 k-points): 77 s on 16 vCPUs (Intel Xeon).", "Our DFT code, r²SCAN single point with band energies, 2 runs (16 atoms): 1.7 min (24 k-points, bands at 20 k-points) and 1.9 min (48 k-points, bands at 4 k-points) on 4 vCPUs (Intel Xeon).", "Our DFT code, HSE06 single point with band energies (16 atoms, 18 k-points, bands at 1 k-point): 5.5 min on 32 vCPUs (Intel Xeon).", "Our DFT code, r²SCAN DFPT Γ-point phonons, permittivity and Born charges with their ground state (16 atoms, 32 k-points, 192-point k-mesh for the field's response in a reduced basis): 97 min on 16 vCPUs (Intel Xeon).", "pydefect, finite-size charge corrections, 12 runs: 2 to 3 s each on 4 vCPUs, summing to 31 s."]}}